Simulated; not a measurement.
{"material": "P4/nmm BaHfN₂(001) on F-43m InSb(100)", "family": "junctions of semiconductors and insulators", "design": {"substrate": "InSb", "film": "BaHfN2", "fit": 1}, "method": "One abrupt interface between two stoichiometric slabs in vacuum, at 0 K, with the film strained to the substrate. Indices are on the axes of each space group's standard setting. Each crystal was relaxed beforehand in r²SCAN+rVV10 in VASP. The learned potential PET-MAD ranked its faces and endings, and with D3 chose the arrangement, and but for magnetic metals and some other magnets set the film's thinning and inner displacements and each slab's far face, which DFT holds as they are. r²SCAN+rVV10 in our DFT code (PAW, 480 eV, dipole correction) relaxed up to 6 Å on each side of the interface, and the same atoms of each slab alone, for up to three pairs of endings. The values are those of the pair with the highest work of separation less the cost of its two cuts, which is the potential's less what the bare slabs gain in DFT. Band edges are those of the unstrained bulk crystals in HSE06, plus any spin–orbit shift from r²SCAN in VASP, lined up by the atoms' potentials in each slab's middle, and followed to the interface along any field there.", "check_against_measurements": {"summary": "The valence offsets were compared with published measurements on 103 pairs, whatever face was measured, and the conduction offsets on 40, many of them derived from measured gaps. They were 0.91 and 0.93 eV off (root mean square). Half of the valence offsets were within 0.38 eV, but 19 missed by over 1 eV, and the worst by 3.9 eV. Sorted afterwards, those with a face that is said to be made neutral by a partly filled plane, or with a warning of a field, did no better than predicting no change, and those with a gap of over 6 eV were about 1.2 eV off. The work and the dipole are unchecked. About a fifth of the library was added after this comparison: most of its magnets, ordered alloys and semimetals, every crystal of over 24 atoms, and those with Pr, Nd or a noble gas.", "properties": {"valence offset": {"bar": "missed, with a mean error in a change of 0.92 eV, against a bar of 0.35 and 1.76 for predicting no change", "least_change_taken_as_resolved": "0.95 eV"}, "conduction offset": {"bar": "missed, with a mean error in a change of 0.70 eV, against a bar of 0.35 and 1.42 for predicting no change", "least_change_taken_as_resolved": "0.95 eV"}}}, "known_limit": "Our DFT code often warns that a k-mesh, which is shifted off Γ, lacks the crystal's symmetry. For 107 bulk crystals with that warning, the HSE06 gaps were within 0.1 eV of VASP's. Its effect on the slabs is untested.", "warnings": ["Nothing tests how far the two crystals would react in time, or whether this interface could be grown. Other faces, endings or oxygen contents can give very different values."], "caution": "Some of these results are doubtful; see the notes after them.", "substrate": {"formula": "InSb", "space_group": "F-43m", "lattice_lengths_A": [6.528, 6.528, 6.528], "face": "(100)", "cells_in_the_ending": 2, "outer_planes_before_relaxing": "Sb, In₂ at 1.6 Å", "on_the_relaxed_bare_face": "each element's outermost atom lies at a depth of 0.0 Å for Sb and 0.1 Å for In", "hse06_gap_eV": 0.09, "r2scan_rvv10_gap_without_spin_orbit_coupling_eV": 0.09, "spin_orbit_coupling_included": true, "bare_ionisation_energy_eV": 4.5, "bare_electron_affinity_eV": 4.41}, "film": {"formula": "BaHfN2", "space_group": "P4/nmm", "lattice_lengths_A": [4.123, 4.123, 8.356], "face": "(001)", "cells_in_the_ending": 1, "outer_planes_before_relaxing": "BaN, Hf at 2.2 Å, N₂ at 2.9 Å", "on_the_relaxed_bare_face": "each element's outermost atom lies at a depth of 0.0 Å for Ba, 0.3 Å for N and 2.2 Å for Hf", "note": "The lattice lengths are the unstrained crystal's, and the bare levels the strained film's.", "hse06_gap_eV": 2.14, "r2scan_rvv10_gap_without_spin_orbit_coupling_eV": 1.6, "spin_orbit_coupling_included": true, "bare_ionisation_energy_eV": 2.53, "bare_electron_affinity_eV": 0.39}, "fit": "5 cells of BaHfN₂(001) on 4 of InSb(100), with [2-10] along [01-1], in 85.2 Å² and 176 atoms; the film is strained by +0.1% and +0.1% in the plane and +0.0% along its normal", "values": {"valence_offset_eV": -0.85, "conduction_offset_eV": 1.2, "work_of_separation_J_per_m2": 1.09, "shortest_distance_across_A": 2.09, "interface_dipole_eV": -2.82, "alignment": "straddling (type I), with the lower conduction edge in InSb and the higher valence edge in InSb"}, "standard_errors": {}, "definitions": {"valence_offset_eV": "The film's valence edge less the substrate's.", "conduction_offset_eV": "The film's conduction edge less the substrate's.", "work_of_separation_J_per_m2": "The energy to part the interface into two relaxed slabs, with the film still strained.", "shortest_distance_across_A": "The shortest distance between an atom of the substrate and one of the film.", "interface_dipole_eV": "How far joining raises the film's levels against the substrate's, from where a common vacuum level puts them."}, "search": ["the learned potential PET-MAD, with D3's dispersion, relaxed 32 placings of 2 pairs of endings, and has a work of separation of 1.03 J/m² for this one", "InSb(100) is made neutral by a partly filled outer plane, and ends, before relaxing and in 2 cells of its face, in Sb, In₂ at 1.6 Å", "BaHfN₂ ends, before relaxing and in one cell of its face, in BaN, Hf at 2.2 Å, N₂ at 2.9 Å"], "other_endings": ["in the same DFT with InSb ending in In, Sb₂ at 1.6 Å, which ranks 0.12 J/m² behind: valence offset +0.12 eV, conduction offset +2.17 eV, dipole −1.78 eV and work of separation 0.68 J/m², with a bare ionisation energy of 4.43 eV for InSb and N–In nearest across (its joined cell's furthest atom, of In, moved 1.79 Å; less sure, for charge in r²SCAN's own bands, a rearranged joined cell and a rearranged bare slab)"], "bonding": "shortest distance across 2.09 Å (N–Sb, the film's atom first); contacts within 1.17 times their covalent radii and 0.7 Å of both atoms' shortest: N–Sb 2.3 per nm² at 2.09–2.10 Å, Ba–In 8.2 per nm² at 3.52–4.05 Å", "structure": {"cell_A": [[0.0, 9.231, 0.0], [-9.231, 0.0, 0.0], [0.0, 0.0, 61.44]], "symbols": "Sb In In Sb Sb In In Sb Sb In In Sb Sb In In Sb Sb In In Sb Sb In In Sb Sb In In Sb Sb In In Sb Sb In In Sb Sb In In Sb Sb In In Sb Sb In In Sb Sb In In Sb Sb In In Sb Ba N Hf N N Hf N Ba Ba N Hf N N Hf N Ba Ba N Hf N N Hf N Ba Ba N Hf N N Hf N Ba Ba N Hf N N Hf N Ba Ba N Hf N N Hf N Ba Ba N Hf N N Hf N Ba Ba N Hf N N Hf N Ba Ba N Hf N N Hf N Ba Ba N Hf N N Hf N Ba Ba N Hf N N Hf N Ba Ba N Hf N N Hf N Ba Ba N Hf N N Hf N Ba Ba N Hf N N Hf N Ba Ba N Hf N N Hf N Ba", "substrate_atoms": 56, "positions_from_the_learned_potential_A": [[-9.23, 2.3, 6.95], [-9.23, 0.55, 9.06], [-9.23, 4.05, 9.06], [-6.92, 4.62, 10.59], [-2.3, 4.62, 10.59], [-2.29, 6.93, 12.25], [-2.33, 2.31, 12.25], [-9.23, 2.31, 13.87], [-9.23, 6.92, 13.87], [-0.0, 0.0, 15.5], [0.0, 4.62, 15.5], [-6.92, 4.62, 17.13], [-2.31, 4.62, 17.13], [-6.92, 2.31, 18.77], [-2.31, 2.31, 18.77], [-0.0, 2.31, 20.4], [0.0, 6.92, 20.4], [-0.0, 0.0, 22.03], [0.0, 4.62, 22.03], [-6.92, 4.62, 23.66], [-2.31, 4.62, 23.66], [-7.03, 2.32, 25.26], [-6.92, 6.91, 25.33], [-0.08, 2.35, 26.91], [-0.04, 6.84, 26.91], [-9.22, 9.2, 28.45], [-0.02, 4.6, 28.76], [-2.45, 1.01, 29.92], [-4.61, 6.92, 6.95], [-4.61, 5.17, 9.06], [-4.61, 8.66, 9.06], [-2.3, 0.0, 10.59], [-6.92, 0.0, 10.59], [-6.9, 2.31, 12.25], [-6.94, 6.93, 12.25], [-4.62, 6.92, 13.87], [-4.62, 2.31, 13.87], [-4.62, 4.62, 15.5], [-4.62, 0.0, 15.5], [-2.31, 0.0, 17.13], [-6.92, 0.0, 17.13], [-2.31, 6.92, 18.77], [-6.92, 6.92, 18.77], [-4.62, 6.92, 20.4], [-4.62, 2.31, 20.4], [-4.62, 4.62, 22.03], [-4.62, 0.0, 22.03], [-2.31, 0.0, 23.66], [-6.92, 0.0, 23.66], [-2.33, 6.94, 25.25], [-2.43, 2.29, 25.3], [-4.54, 6.72, 26.97], [-4.77, 2.45, 26.99], [-3.12, 4.47, 28.32], [-4.56, 9.2, 28.29], [-6.74, 8.2, 29.91], [-0.91, 6.45, 54.49], [-1.84, 3.68, 54.15], [-1.84, 3.68, 52.19], [-2.76, 5.53, 51.47], [-9.22, 4.6, 51.47], [-0.91, 6.45, 50.76], [-0.91, 6.45, 48.79], [-1.84, 3.68, 48.57], [-0.91, 6.45, 46.04], [-1.84, 3.68, 45.82], [-1.84, 3.68, 43.84], [-2.76, 5.53, 43.12], [-9.22, 4.61, 43.12], [-0.91, 6.45, 42.41], [-0.91, 6.45, 40.43], [-1.84, 3.68, 40.21], [-0.91, 6.45, 37.68], [-1.84, 3.68, 37.46], [-1.84, 3.66, 35.48], [-2.78, 5.5, 34.84], [-9.22, 4.6, 34.81], [-0.95, 6.44, 34.11], [-1.01, 6.4, 32.18], [-1.67, 3.75, 31.77], [-6.45, 8.3, 54.49], [-7.38, 5.52, 54.15], [-7.38, 5.53, 52.19], [-8.3, 7.37, 51.47], [-5.53, 6.45, 51.47], [-6.45, 8.3, 50.76], [-6.45, 8.3, 48.79], [-7.38, 5.53, 48.57], [-6.45, 8.3, 46.04], [-7.38, 5.53, 45.82], [-7.38, 5.53, 43.84], [-8.3, 7.38, 43.12], [-5.53, 6.45, 43.12], [-6.45, 8.3, 42.41], [-6.45, 8.3, 40.43], [-7.38, 5.53, 40.21], [-6.45, 8.3, 37.68], [-7.38, 5.53, 37.46], [-7.37, 5.56, 35.48], [-8.28, 7.41, 34.7], [-5.54, 6.48, 34.73], [-6.41, 8.34, 33.99], [-6.49, 8.46, 31.99], [-7.5, 5.44, 31.74], [-8.29, 2.76, 54.49], [-9.22, 9.22, 54.15], [-9.22, 9.22, 52.19], [-0.91, 1.83, 51.47], [-7.38, 0.91, 51.47], [-8.3, 2.76, 50.76], [-8.3, 2.76, 48.79], [-9.22, 9.22, 48.57], [-8.3, 2.76, 46.04], [-9.22, 9.22, 45.82], [-9.22, 9.22, 43.84], [-0.91, 1.84, 43.12], [-7.38, 0.92, 43.12], [-8.3, 2.76, 42.41], [-8.3, 2.76, 40.43], [-9.22, 9.22, 40.21], [-8.3, 2.76, 37.68], [-9.22, 9.22, 37.46], [-9.22, 9.22, 35.48], [-0.93, 1.8, 34.7], [-7.36, 0.89, 34.82], [-8.26, 2.76, 34.11], [-8.19, 2.79, 32.18], [-9.22, 9.21, 32.03], [-4.6, 4.6, 54.49], [-5.53, 1.83, 54.15], [-5.53, 1.83, 52.19], [-6.45, 3.68, 51.47], [-3.68, 2.76, 51.47], [-4.61, 4.61, 50.76], [-4.61, 4.61, 48.79], [-5.53, 1.84, 48.57], [-4.61, 4.61, 46.04], [-5.53, 1.84, 45.82], [-5.53, 1.84, 43.84], [-6.45, 3.68, 43.12], [-3.68, 2.76, 43.12], [-4.61, 4.61, 42.41], [-4.61, 4.61, 40.43], [-5.53, 1.84, 40.21], [-4.61, 4.61, 37.68], [-5.53, 1.84, 37.46], [-5.52, 1.84, 35.48], [-6.43, 3.7, 34.85], [-3.67, 2.72, 34.73], [-4.61, 4.6, 34.03], [-4.63, 4.6, 32.08], [-5.67, 2.14, 31.32], [-2.76, 0.91, 54.49], [-3.68, 7.37, 54.15], [-3.68, 7.37, 52.19], [-4.61, 9.22, 51.47], [-1.84, 8.3, 51.47], [-2.76, 0.91, 50.76], [-2.76, 0.92, 48.79], [-3.68, 7.38, 48.57], [-2.76, 0.92, 46.04], [-3.68, 7.38, 45.82], [-3.68, 7.38, 43.84], [-4.61, 9.22, 43.12], [-1.84, 8.3, 43.12], [-2.76, 0.92, 42.41], [-2.76, 0.92, 40.43], [-3.68, 7.38, 40.21], [-2.76, 0.92, 37.68], [-3.68, 7.38, 37.46], [-3.7, 7.37, 35.48], [-4.61, 9.22, 34.79], [-1.86, 8.31, 34.81], [-2.81, 0.88, 33.99], [-2.75, 0.77, 31.99], [-3.55, 7.05, 31.34]], "relaxed_positions_A": [[-9.23, 2.3, 6.95], [-9.23, 0.55, 9.06], [-9.23, 4.05, 9.06], [-6.92, 4.62, 10.59], [-2.3, 4.62, 10.59], [-2.29, 6.93, 12.25], [-2.33, 2.31, 12.25], [-9.23, 2.31, 13.87], [-9.23, 6.92, 13.87], [0.0, 0.0, 15.5], [0.0, 4.62, 15.5], [-6.92, 4.62, 17.13], [-2.31, 4.62, 17.13], [-6.92, 2.31, 18.77], [-2.31, 2.31, 18.77], [0.0, 2.31, 20.4], [0.0, 6.92, 20.4], [0.0, 0.0, 22.03], [0.0, 4.62, 22.03], [-6.92, 4.62, 23.66], [-2.31, 4.62, 23.66], [-7.03, 2.32, 25.28], [-6.93, 6.92, 25.32], [-0.07, 2.4, 26.95], [-0.04, 6.86, 26.91], [-9.2, 9.23, 28.48], [-0.07, 4.67, 28.81], [-2.44, 1.03, 29.96], [-4.61, 6.92, 6.95], [-4.61, 5.17, 9.06], [-4.61, 8.66, 9.06], [-2.3, 0.0, 10.59], [-6.92, 0.0, 10.59], [-6.9, 2.31, 12.25], [-6.94, 6.93, 12.25], [-4.62, 6.92, 13.87], [-4.62, 2.31, 13.87], [-4.62, 4.62, 15.5], [-4.62, 0.0, 15.5], [-2.31, 0.0, 17.13], [-6.92, 0.0, 17.13], [-2.31, 6.92, 18.77], [-6.92, 6.92, 18.77], [-4.62, 6.92, 20.4], [-4.62, 2.31, 20.4], [-4.62, 4.62, 22.03], [-4.62, 0.0, 22.03], [-2.31, 0.0, 23.66], [-6.92, 0.0, 23.66], [-2.33, 6.94, 25.26], [-2.39, 2.29, 25.31], [-4.58, 6.73, 26.97], [-4.74, 2.44, 26.99], [-3.18, 4.51, 28.38], [-4.56, 9.19, 28.32], [-6.72, 8.15, 29.95], [-0.89, 6.43, 54.49], [-1.82, 3.66, 54.15], [-1.82, 3.67, 52.19], [-2.74, 5.51, 51.47], [-9.2, 4.59, 51.47], [-0.9, 6.44, 50.77], [-0.9, 6.44, 48.79], [-1.82, 3.67, 48.57], [-0.9, 6.44, 46.04], [-1.82, 3.67, 45.82], [-1.82, 3.67, 43.84], [-2.74, 5.51, 43.13], [-9.2, 4.59, 43.13], [-0.9, 6.44, 42.41], [-0.9, 6.44, 40.43], [-1.82, 3.67, 40.21], [-0.9, 6.44, 37.68], [-1.82, 3.67, 37.46], [-1.82, 3.65, 35.49], [-2.76, 5.5, 34.83], [-9.2, 4.59, 34.82], [-0.92, 6.44, 34.13], [-0.96, 6.42, 32.2], [-1.68, 3.77, 31.81], [-6.43, 8.28, 54.49], [-7.36, 5.51, 54.15], [-7.36, 5.51, 52.19], [-8.28, 7.36, 51.47], [-5.51, 6.43, 51.47], [-6.43, 8.28, 50.77], [-6.43, 8.28, 48.79], [-7.36, 5.51, 48.57], [-6.43, 8.28, 46.04], [-7.36, 5.51, 45.82], [-7.36, 5.51, 43.84], [-8.28, 7.36, 43.13], [-5.51, 6.44, 43.13], [-6.43, 8.28, 42.41], [-6.43, 8.28, 40.43], [-7.36, 5.51, 40.21], [-6.43, 8.28, 37.68], [-7.36, 5.51, 37.46], [-7.35, 5.53, 35.49], [-8.26, 7.39, 34.74], [-5.52, 6.47, 34.75], [-6.4, 8.31, 34.01], [-6.47, 8.44, 32.01], [-7.49, 5.4, 31.78], [-8.28, 2.74, 54.49], [-9.2, 9.2, 54.15], [-9.2, 9.2, 52.19], [-0.9, 1.82, 51.47], [-7.36, 0.9, 51.47], [-8.28, 2.74, 50.77], [-8.28, 2.75, 48.79], [-9.2, 9.21, 48.57], [-8.28, 2.75, 46.04], [-9.2, 9.21, 45.82], [-9.2, 9.21, 43.84], [-0.9, 1.82, 43.13], [-7.36, 0.9, 43.13], [-8.28, 2.75, 42.41], [-8.28, 2.75, 40.43], [-9.2, 9.21, 40.21], [-8.28, 2.75, 37.68], [-9.2, 9.21, 37.46], [-9.2, 9.21, 35.5], [-0.92, 1.79, 34.73], [-7.34, 0.88, 34.81], [-8.25, 2.74, 34.13], [-8.19, 2.76, 32.2], [-9.2, 9.2, 32.02], [-4.58, 4.59, 54.49], [-5.51, 1.81, 54.15], [-5.51, 1.82, 52.19], [-6.43, 3.66, 51.47], [-3.66, 2.74, 51.47], [-4.59, 4.59, 50.77], [-4.59, 4.59, 48.79], [-5.51, 1.82, 48.57], [-4.59, 4.59, 46.04], [-5.51, 1.82, 45.82], [-5.51, 1.82, 43.84], [-6.43, 3.67, 43.13], [-3.66, 2.75, 43.13], [-4.59, 4.59, 42.41], [-4.59, 4.59, 40.43], [-5.51, 1.82, 40.21], [-4.59, 4.59, 37.68], [-5.51, 1.82, 37.46], [-5.5, 1.82, 35.49], [-6.42, 3.68, 34.84], [-3.65, 2.72, 34.75], [-4.59, 4.59, 34.05], [-4.58, 4.58, 32.1], [-5.64, 2.06, 31.47], [-2.74, 0.9, 54.49], [-3.66, 7.35, 54.15], [-3.66, 7.36, 52.19], [-4.59, 9.2, 51.47], [-1.82, 8.28, 51.47], [-2.74, 0.9, 50.77], [-2.74, 0.9, 48.79], [-3.66, 7.36, 48.57], [-2.74, 0.9, 46.04], [-3.66, 7.36, 45.82], [-3.66, 7.36, 43.84], [-4.59, 9.21, 43.13], [-1.82, 8.28, 43.13], [-2.74, 0.9, 42.41], [-2.74, 0.9, 40.43], [-3.66, 7.36, 40.21], [-2.74, 0.9, 37.68], [-3.66, 7.36, 37.46], [-3.68, 7.36, 35.49], [-4.59, 9.21, 34.78], [-1.84, 8.31, 34.81], [-2.77, 0.87, 34.02], [-2.72, 0.75, 32.02], [-3.52, 7.1, 31.47]], "largest_force_eV_per_A": 0.044}, "notes_on_the_results": {"warnings": ["InSb's bare levels, and so the dipole, are those of its partly filled plane, and may be far from a real surface's. So may the line-up, where the crystals hardly bond.", "r²SCAN inverts InSb's bands, at least with spin–orbit coupling, so its shifts are those of its p and s levels at Γ, which were told apart once beforehand. Its edges are less sure for that.", "The joined cell has rearranged, moving an atom of Sb in InSb by 3.6 Å, and another search could end elsewhere.", "Alone, the slab of InSb has rearranged, moving an atom of Sb by 3.9 Å. Its bare levels are that slab's, and the work is measured against it."]}, "run_times": ["structure search with the learned potential PET-MAD and D3 (176 atoms): 466 s on 16 vCPUs (AMD EPYC).", "r²SCAN+rVV10 potentials and edges of a bulk crystal in our DFT code, 2 runs (2 to 8 atoms): 5 to 6 s each on 16 vCPUs (AMD EPYC).", "HSE06 band edges of a bulk crystal in our DFT code, 2 runs (2 to 8 atoms): 6 to 8 s each on 16 vCPUs (AMD EPYC, Intel Xeon).", "r²SCAN+rVV10 relaxation of a slab in our DFT code, 5 runs (56 to 176 atoms): 56 to 1,830 s each on 16 vCPUs (AMD EPYC).", "r²SCAN+rVV10 single point of a slab in our DFT code, 5 runs (56 to 176 atoms): 26 to 392 s each on 16 vCPUs (AMD EPYC, Intel Xeon)."]}